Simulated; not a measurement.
{"material": "P6₃/mmc Ho(0001) on Pnma YScO₃(110)", "family": "metals on semiconductors and insulators", "design": {"substrate": "YScO3", "film": "Ho", "fit": 1}, "method": "One abrupt interface between two stoichiometric slabs in vacuum, at 0 K, with the film strained to the substrate. Indices are on the axes of each space group's standard setting. Each crystal was relaxed beforehand in r²SCAN+rVV10 in VASP. The learned potential PET-MAD ranked its faces and endings, and with D3 chose the arrangement, and but for magnetic metals and some other magnets set the film's thinning and inner displacements and each slab's far face, which DFT holds as they are. r²SCAN+rVV10 in our DFT code (PAW, 480 eV, dipole correction) relaxed up to 6 Å on each side of the interface, and the same atoms of each slab alone, for up to three pairs of endings. The values are those of the pair with the highest work of separation less the cost of its two cuts, which is the potential's less what the bare slabs gain in DFT. Band edges are those of the unstrained bulk crystals in HSE06, plus any spin–orbit shift from r²SCAN in VASP, lined up by the atoms' potentials in each slab's middle, and followed to the interface along any field there.", "check_against_measurements": {"summary": "The barriers were compared with published measurements on 249 pairs, whatever face was measured and with a pair's two barriers related by its measured gap, and were 0.45 eV off for electrons and 0.53 for holes (root mean square), with the largest misses on wide gaps. Their differences between two substrates under one metal beat predicting none, though for electrons only narrowly without the gaps of over 5 eV, but those between two metals on one substrate didn't: they were 0.44 eV off against 0.38, though 70% of those measured at 0.2 eV or more had the right sign. The works were compared with those of 62 pairs, mostly from liquid drops on ceramics or glass and then raised by 28% (the median by which the solid metals' calculated surface energies exceed their liquids' measured surface tensions), and were 0.76 J/m² too high on average, most of all on nitrides, SiC and diamond, and their differences were worse than predicting none (1.04 against 0.54 J/m²). The dipole is unchecked. Where two metals' barriers were calculated to differ by 0.65 eV or more, the measured difference was typically a third of that, so a ranking of metals is the calculation's, and may not hold in real contacts. The 25 electron barriers that were calculated at 0.6 eV or less, with 1.5 eV or more for holes, were 0.5 eV too low on average. About a fifth of the library was added after this comparison: most of its magnets, ordered alloys and semimetals, every crystal of over 24 atoms, and those with Pr, Nd or a noble gas. Eleven electron barriers with those metals, seven of them Cr's, were then 0.77 eV off, or 0.43 without Cr on BN, which was 2.2 eV too low. Three more were stopped unfinished.", "properties": {"electron barrier": {"bar": "missed, with an error in a change of substrate of 0.63 eV, against a bar of 0.40 and 1.31 for predicting no change", "least_change_taken_as_resolved": "0.65 eV"}, "hole barrier": {"bar": "missed, with an error in a change of substrate of 0.80 eV, against a bar of 0.40 and 1.71 for predicting no change", "least_change_taken_as_resolved": "0.8 eV"}}, "failed": {"a barrier's change between two metals on one substrate": "an error of 0.44 eV, against a bar of 0.40 and 0.38 for predicting no change", "work of separation": "an error in a change of 1.04 J/m², against a bar of 0.45 and 0.54 for predicting no change"}}, "known_limit": "Against measurements of liquid metals on crystals with a gap, this method's works of separation did worse than predicting no change. They are those of ideal, clean faces, and can be many times the measured ones, above all on diamond, SiC and nitrides. Where our DFT code holds a lanthanide's 4f shell in the core, it uses pslibrary's PAW files with an added f projector. That projector was set by agreement with VASP, so a repeat in VASP isn't wholly independent.", "warnings": ["The 4f electrons of Ho are held in the core, as for a trivalent atom, by pslibrary's PAW files with an added f projector that was set by agreement with VASP.", "Nothing tests how far the two crystals would react in time, or whether this interface could be grown. Other faces, endings or oxygen contents can give very different values."], "caution": "Some of these results are doubtful; see the notes after them.", "substrate": {"formula": "YScO3", "space_group": "Pnma", "lattice_lengths_A": [5.715, 7.888, 5.417], "face": "(110)", "cells_in_the_ending": 1, "outer_planes_before_relaxing": "O₂, YO at 0.7 Å, Sc₂ at 1.4 Å, YO at 2.1 Å (the cut goes through a plane of YO₃, and leaves it partly filled, with O₂)", "on_the_relaxed_bare_face": "each element's outermost atom lies at a depth of 0.0 Å for O, 0.5 Å for Y and 1.2 Å for Sc", "hse06_gap_eV": 6.3, "r2scan_rvv10_gap_without_spin_orbit_coupling_eV": 5.03, "spin_orbit_coupling_included": true, "bare_ionisation_energy_eV": 7.57, "bare_electron_affinity_eV": 1.27}, "film": {"formula": "Ho", "space_group": "P6_3/mmc", "lattice_lengths_A": [3.595, 3.595, 5.544], "face": "(0001)", "cells_in_the_ending": 1, "outer_planes_before_relaxing": "Ho, Ho at 2.8 Å", "note": "The lattice lengths are the unstrained crystal's, and the bare levels the strained film's.", "bare_work_function_eV": 3.28}, "fit": "9 cells of Ho(0001) on 2 of YScO₃(110), with [2-1-10] along [001], in 105.5 Å² and 205 atoms; the film is strained by +4.3% and +0.5% in the plane and −1.6% along its normal", "values": {"electron_barrier_eV": 1.6, "hole_barrier_eV": 4.71, "work_of_separation_J_per_m2": 2.2, "shortest_distance_across_A": 2.15, "interface_dipole_eV": 0.42}, "standard_errors": {}, "definitions": {"electron_barrier_eV": "The substrate's conduction edge less the Fermi level.", "hole_barrier_eV": "The Fermi level less the substrate's valence edge.", "work_of_separation_J_per_m2": "The energy to part the interface into two relaxed slabs, with the film still strained.", "shortest_distance_across_A": "The shortest distance between an atom of the substrate and one of the film.", "interface_dipole_eV": "How far joining raises the film's levels against the substrate's, from where a common vacuum level puts them."}, "search": ["the learned potential PET-MAD, with D3's dispersion, relaxed 32 placings of 2 pairs of endings, and has a work of separation of 2.01 J/m² for this one", "YScO₃ ends, before relaxing and in one cell of its face, in O₂, YO at 0.7 Å, Sc₂ at 1.4 Å, YO at 2.1 Å (the cut goes through a plane of YO₃, and leaves it partly filled, with O₂)", "Ho ends, before relaxing and in one cell of its face, in Ho, Ho at 2.8 Å", "the potential has no spin, and was given Y in place of Ho"], "other_endings": ["in the same DFT with YScO₃ ending in Y, O₂ at 0.5 Å, O at 0.9 Å, Sc₂ at 1.5 Å (the cut goes through a plane of YO₃, and leaves it partly filled, with O₂), which ranks 0.31 J/m² behind: electron barrier 1.90 eV, hole barrier 4.40 eV, dipole +1.82 eV and work of separation 1.79 J/m², with a bare ionisation energy of 5.86 eV for YScO₃ and Ho–O nearest across (its joined cell's furthest atom, of Ho, moved 1.26 Å; less sure, for a rearranged joined cell)"], "bonding": "shortest distance across 2.15 Å (Ho–O, the film's atom first); contacts within 1.17 times their covalent radii and 0.7 Å of both atoms' shortest: Ho–O 12.3 per nm² at 2.15–2.83 Å, Ho–Sc 1.9 per nm² at 3.16–3.31 Å", "structure": {"cell_A": [[-10.834, 0.0, 0.0], [-5.417, -9.741, 0.0], [0.0, 0.0, 44.8]], "symbols": "O O Y O Sc Sc O Y O O O O Y O Sc Sc O Y O O O O Y O Sc Sc O Y O O O O Y O Sc Sc O Y O O O O Y O Sc Sc O Y O O O O Y O Sc Sc O Y O O O O Y O Sc Sc O Y O O O O Y O Sc Sc O Y O O O O Y O Sc Sc O Y O O O O Y O Sc Sc O Y O O O O Y O Sc Sc O Y O O O O Y O Sc Sc O Y O O O O Y O Sc Sc O Y O O O O Y O Sc Sc O Y O O O O Y O Sc Sc O Y O O O O Y O Sc Sc O Y O O Ho Ho Ho Ho Ho Ho Ho Ho Ho Ho Ho Ho Ho Ho Ho Ho Ho Ho Ho Ho Ho Ho Ho Ho Ho Ho Ho Ho Ho Ho Ho Ho Ho Ho Ho Ho Ho Ho Ho Ho Ho Ho Ho Ho Ho", "substrate_atoms": 160, "positions_from_the_learned_potential_A": [[-10.13, -4.11, 6.65], [-7.39, -2.46, 7.18], [-8.17, -4.5, 7.22], [-6.93, -6.51, 7.36], [-8.26, -7.67, 8.18], [-11.0, -2.94, 7.9], [-9.49, -9.24, 8.4], [-8.15, -1.25, 8.88], [-9.04, -5.95, 8.87], [-6.57, -4.27, 9.13], [-9.28, -3.13, 9.24], [-6.05, -1.42, 9.4], [-5.75, -6.28, 9.3], [-7.02, -8.3, 9.6], [-10.71, -9.42, 10.16], [-8.24, -4.56, 10.33], [-9.14, -0.76, 10.89], [-10.76, -2.71, 11.13], [-10.09, -7.61, 11.05], [-7.11, -6.03, 11.34], [-9.82, -4.73, 11.57], [-7.46, -3.14, 11.68], [-7.99, -8.08, 11.71], [-6.44, -0.26, 11.96], [-8.13, -1.36, 12.57], [-10.83, -6.23, 12.57], [-9.81, -2.44, 13.15], [-8.23, -4.42, 13.43], [-8.83, -9.31, 13.46], [-6.44, -7.69, 13.68], [-9.15, -6.45, 13.77], [-6.12, -4.82, 13.99], [-5.52, -9.72, 14.02], [-7.1, -1.96, 14.3], [-10.83, -3.04, 14.88], [-8.13, -7.91, 14.88], [-9.15, -4.11, 15.46], [-10.73, -6.1, 15.74], [-10.13, -1.25, 15.78], [-7.1, -9.37, 15.99], [-9.81, -8.12, 16.09], [-7.42, -6.5, 16.3], [-8.02, -1.65, 16.33], [-6.44, -3.63, 16.62], [-8.13, -4.71, 17.2], [-10.83, -9.58, 17.2], [-9.81, -5.79, 17.78], [-8.23, -7.77, 18.06], [-8.83, -2.92, 18.09], [-6.44, -1.3, 18.31], [-9.15, -0.06, 18.4], [-6.12, -8.18, 18.62], [-5.52, -3.33, 18.65], [-7.1, -5.31, 18.93], [-10.83, -6.39, 19.51], [-8.13, -1.52, 19.51], [-9.18, -7.5, 20.12], [-10.71, -9.45, 20.33], [-10.17, -4.61, 20.42], [-7.11, -2.92, 20.69], [-9.8, -1.71, 20.75], [-7.39, -0.11, 21.0], [-8.04, -4.95, 20.97], [-6.36, -7.12, 21.24], [-8.09, -8.06, 21.77], [-10.87, -3.19, 21.77], [-9.78, -9.1, 22.48], [-8.26, -1.51, 22.61], [-8.69, -6.34, 22.72], [-6.44, -4.74, 22.86], [-9.1, -3.55, 22.82], [-6.17, -1.8, 23.37], [-5.52, -6.74, 23.25], [-7.05, -8.79, 23.52], [-10.95, -9.72, 24.05], [-8.09, -4.84, 24.14], [-9.32, -1.54, 24.68], [-10.98, -3.26, 24.87], [-9.96, -5.17, 24.92], [-7.09, -3.76, 25.63], [-4.71, -4.11, 6.65], [-1.97, -2.46, 7.18], [-2.76, -4.5, 7.22], [-12.35, -6.51, 7.36], [-13.68, -7.67, 8.18], [-5.58, -2.94, 7.9], [-14.91, -9.24, 8.4], [-2.74, -1.25, 8.88], [-3.62, -5.95, 8.87], [-11.98, -4.27, 9.13], [-3.86, -3.13, 9.24], [-11.47, -1.42, 9.4], [-11.16, -6.28, 9.3], [-12.44, -8.3, 9.6], [-5.3, -9.42, 10.16], [-2.82, -4.56, 10.33], [-3.72, -0.76, 10.89], [-5.34, -2.71, 11.13], [-4.67, -7.61, 11.05], [-12.53, -6.03, 11.34], [-4.41, -4.73, 11.57], [-2.04, -3.14, 11.68], [-13.4, -8.08, 11.71], [-1.02, -0.26, 11.96], [-2.71, -1.36, 12.57], [-5.42, -6.23, 12.57], [-4.39, -2.44, 13.15], [-2.81, -4.42, 13.43], [-14.24, -9.31, 13.46], [-11.86, -7.69, 13.68], [-3.73, -6.45, 13.77], [-11.54, -4.82, 13.99], [-10.94, -9.72, 14.02], [-1.68, -1.96, 14.3], [-5.42, -3.04, 14.88], [-13.54, -7.91, 14.88], [-3.73, -4.11, 15.46], [-5.31, -6.1, 15.74], [-4.71, -1.25, 15.78], [-12.52, -9.37, 15.99], [-15.23, -8.12, 16.09], [-12.84, -6.5, 16.3], [-2.61, -1.65, 16.33], [-11.86, -3.63, 16.62], [-2.71, -4.71, 17.2], [-5.42, -9.58, 17.2], [-4.39, -5.79, 17.78], [-13.64, -7.77, 18.06], [-3.41, -2.92, 18.09], [-1.03, -1.3, 18.31], [-3.73, -0.06, 18.4], [-11.54, -8.18, 18.62], [-10.94, -3.33, 18.65], [-12.52, -5.31, 18.93], [-5.42, -6.39, 19.51], [-2.71, -1.52, 19.51], [-14.56, -7.46, 20.13], [-5.31, -9.41, 20.36], [-4.73, -4.58, 20.43], [-1.69, -3.0, 20.59], [-4.37, -1.7, 20.8], [-2.0, -0.14, 20.94], [-13.44, -5.02, 20.89], [-11.88, -6.91, 21.25], [-13.5, -8.05, 21.83], [-5.41, -3.21, 21.85], [-15.14, -9.16, 22.53], [-2.85, -1.27, 22.71], [-14.28, -6.27, 22.74], [-11.94, -4.6, 22.99], [-3.79, -3.26, 23.13], [-11.62, -1.83, 23.26], [-10.82, -6.56, 23.21], [-12.4, -8.38, 23.61], [-10.77, -0.15, 24.11], [-2.85, -4.85, 24.08], [-3.87, -0.81, 25.08], [-5.05, -2.91, 25.07], [-4.5, -5.06, 25.38], [-2.32, -3.4, 25.56], [-13.59, -5.63, 38.15], [-4.56, -6.74, 35.44], [-13.59, -5.62, 32.61], [-4.62, -6.68, 29.81], [-2.82, -5.05, 27.17], [-6.37, -5.63, 38.15], [-8.18, -6.74, 35.44], [-6.37, -5.62, 32.61], [-8.15, -6.9, 29.52], [-6.21, -5.61, 26.73], [-9.98, -5.63, 38.15], [-11.79, -6.74, 35.44], [-9.98, -5.62, 32.61], [-11.83, -6.85, 29.74], [-10.26, -6.25, 26.77], [-11.79, -2.38, 38.15], [-2.76, -3.49, 35.44], [-11.78, -2.37, 32.61], [-2.84, -3.45, 29.97], [-2.34, -1.66, 27.0], [-4.56, -2.38, 38.15], [-6.37, -3.49, 35.44], [-4.56, -2.37, 32.61], [-6.3, -3.35, 29.55], [-10.91, -9.71, 27.26], [-8.17, -2.38, 38.15], [-9.98, -3.49, 35.44], [-8.17, -2.37, 32.61], [-10.23, -3.41, 29.24], [-8.13, -1.97, 26.47], [-15.4, -8.87, 38.15], [-0.95, -0.25, 35.44], [-15.39, -8.86, 32.61], [-1.0, -0.28, 30.02], [-5.17, -8.98, 27.36], [-8.17, -8.87, 38.15], [-4.56, -0.25, 35.44], [-8.17, -8.86, 32.61], [-4.43, -0.28, 30.03], [-7.99, -8.47, 25.49], [-11.79, -8.87, 38.15], [-8.18, -0.25, 35.44], [-11.78, -8.86, 32.61], [-8.17, -0.27, 29.7], [-13.17, -8.04, 25.69]], "relaxed_positions_A": [[-10.13, -4.11, 6.65], [-7.39, -2.46, 7.18], [-8.17, -4.5, 7.22], [-6.93, -6.51, 7.36], [-8.26, -7.67, 8.18], [-11.0, -2.94, 7.9], [-9.49, -9.24, 8.4], [-8.15, -1.25, 8.88], [-9.04, -5.95, 8.87], [-6.57, -4.27, 9.13], [-9.28, -3.13, 9.24], [-6.05, -1.42, 9.4], [-5.75, -6.28, 9.3], [-7.02, -8.3, 9.6], [-10.71, -9.42, 10.16], [-8.24, -4.56, 10.33], [-9.14, -0.76, 10.89], [-10.76, -2.71, 11.13], [-10.09, -7.61, 11.05], [-7.11, -6.03, 11.34], [-9.82, -4.73, 11.57], [-7.46, -3.14, 11.68], [-7.99, -8.08, 11.71], [-6.44, -0.26, 11.96], [-8.13, -1.36, 12.57], [-10.83, -6.23, 12.57], [-9.81, -2.44, 13.15], [-8.23, -4.42, 13.43], [-8.83, -9.31, 13.46], [-6.44, -7.69, 13.68], [-9.15, -6.45, 13.77], [-6.12, -4.82, 13.99], [-5.52, -9.72, 14.02], [-7.1, -1.96, 14.3], [-10.83, -3.04, 14.88], [-8.13, -7.91, 14.88], [-9.15, -4.11, 15.46], [-10.73, -6.1, 15.74], [-10.13, -1.25, 15.78], [-7.1, -9.37, 15.99], [-9.81, -8.12, 16.09], [-7.42, -6.5, 16.3], [-8.02, -1.65, 16.33], [-6.44, -3.63, 16.62], [-8.13, -4.71, 17.2], [-10.83, -9.58, 17.2], [-9.81, -5.79, 17.78], [-8.23, -7.77, 18.06], [-8.83, -2.92, 18.09], [-6.44, -1.3, 18.31], [-9.15, -0.06, 18.4], [-6.12, -8.18, 18.62], [-5.52, -3.33, 18.65], [-7.1, -5.31, 18.93], [-10.83, -6.39, 19.51], [-8.13, -1.52, 19.51], [-9.17, -7.49, 20.09], [-10.71, -9.45, 20.36], [-10.16, -4.61, 20.38], [-7.08, -2.93, 20.62], [-9.81, -1.7, 20.72], [-7.4, -0.1, 20.98], [-8.04, -4.96, 20.99], [-6.36, -7.12, 21.23], [-8.1, -8.05, 21.8], [-10.86, -3.19, 21.76], [-9.8, -9.11, 22.44], [-8.26, -1.49, 22.64], [-8.75, -6.33, 22.7], [-6.45, -4.73, 22.8], [-9.06, -3.54, 22.74], [-6.14, -1.78, 23.28], [-5.54, -6.72, 23.32], [-7.09, -8.81, 23.52], [-10.95, -9.7, 24.02], [-8.11, -4.83, 24.11], [-9.33, -1.57, 24.67], [-11.05, -3.26, 24.86], [-9.93, -5.13, 24.93], [-7.11, -3.73, 25.57], [-4.71, -4.11, 6.65], [-1.97, -2.46, 7.18], [-2.76, -4.5, 7.22], [-12.35, -6.51, 7.36], [-13.68, -7.67, 8.18], [-5.58, -2.94, 7.9], [-14.91, -9.24, 8.4], [-2.74, -1.25, 8.88], [-3.62, -5.95, 8.87], [-11.98, -4.27, 9.13], [-3.86, -3.13, 9.24], [-11.47, -1.42, 9.4], [-11.16, -6.28, 9.3], [-12.44, -8.3, 9.6], [-5.3, -9.42, 10.16], [-2.82, -4.56, 10.33], [-3.72, -0.76, 10.89], [-5.34, -2.71, 11.13], [-4.67, -7.61, 11.05], [-12.53, -6.03, 11.34], [-4.41, -4.73, 11.57], [-2.04, -3.14, 11.68], [-13.4, -8.08, 11.71], [-1.02, -0.26, 11.96], [-2.71, -1.36, 12.57], [-5.42, -6.23, 12.57], [-4.39, -2.44, 13.15], [-2.81, -4.42, 13.43], [-14.24, -9.31, 13.46], [-11.86, -7.69, 13.68], [-3.73, -6.45, 13.77], [-11.54, -4.82, 13.99], [-10.94, -9.72, 14.02], [-1.68, -1.96, 14.3], [-5.42, -3.04, 14.88], [-13.54, -7.91, 14.88], [-3.73, -4.11, 15.46], [-5.31, -6.1, 15.74], [-4.71, -1.25, 15.78], [-12.52, -9.37, 15.99], [-15.23, -8.12, 16.09], [-12.84, -6.5, 16.3], [-2.61, -1.65, 16.33], [-11.86, -3.63, 16.62], [-2.71, -4.71, 17.2], [-5.42, -9.58, 17.2], [-4.39, -5.79, 17.78], [-13.64, -7.77, 18.06], [-3.41, -2.92, 18.09], [-1.03, -1.3, 18.31], [-3.73, -0.06, 18.4], [-11.54, -8.18, 18.62], [-10.94, -3.33, 18.65], [-12.52, -5.31, 18.93], [-5.42, -6.39, 19.51], [-2.71, -1.52, 19.51], [-14.56, -7.47, 20.1], [-5.32, -9.4, 20.41], [-4.71, -4.59, 20.4], [-1.65, -3.01, 20.53], [-4.39, -1.72, 20.73], [-2.01, -0.14, 20.94], [-13.43, -5.02, 20.91], [-11.88, -6.91, 21.25], [-13.51, -8.04, 21.85], [-5.42, -3.21, 21.84], [-15.15, -9.18, 22.51], [-2.83, -1.23, 22.78], [-14.31, -6.26, 22.7], [-11.95, -4.58, 22.97], [-3.77, -3.25, 23.08], [-11.6, -1.83, 23.21], [-10.88, -6.56, 23.3], [-12.45, -8.4, 23.6], [-10.77, -0.16, 24.13], [-2.9, -4.85, 24.06], [-3.87, -0.84, 25.04], [-5.08, -2.89, 25.05], [-4.56, -5.09, 25.26], [-2.39, -3.42, 25.56], [-13.5, -5.7, 37.94], [-4.47, -6.81, 35.23], [-13.5, -5.69, 32.4], [-4.53, -6.75, 29.71], [-2.84, -5.12, 27.08], [-6.28, -5.7, 37.94], [-8.08, -6.81, 35.23], [-6.27, -5.69, 32.4], [-8.09, -7.06, 29.36], [-6.26, -5.55, 26.69], [-9.89, -5.7, 37.94], [-11.69, -6.81, 35.23], [-9.89, -5.69, 32.4], [-11.79, -6.91, 29.65], [-10.27, -6.15, 26.79], [-11.69, -2.45, 37.94], [-2.67, -3.56, 35.23], [-11.69, -2.44, 32.4], [-2.7, -3.55, 29.88], [-2.33, -1.7, 26.97], [-4.47, -2.45, 37.94], [-6.28, -3.56, 35.23], [-4.47, -2.44, 32.4], [-6.15, -3.32, 29.43], [-10.89, -9.67, 27.18], [-8.08, -2.45, 37.94], [-9.89, -3.56, 35.23], [-8.08, -2.44, 32.4], [-10.08, -3.54, 29.3], [-8.21, -2.03, 26.48], [-15.3, -8.94, 37.94], [-0.86, -0.32, 35.23], [-15.3, -8.93, 32.4], [-0.89, -0.39, 29.92], [-5.16, -8.93, 27.29], [-8.08, -8.94, 37.94], [-4.47, -0.32, 35.23], [-8.08, -8.93, 32.4], [-4.27, -0.38, 29.88], [-7.98, -8.45, 25.52], [-11.69, -8.94, 37.94], [-8.08, -0.32, 35.23], [-11.69, -8.93, 32.4], [-8.11, -0.29, 29.59], [-13.18, -8.1, 25.66]], "largest_force_eV_per_A": 0.043}, "notes_on_the_results": {"warnings": ["YScO₃'s bare levels, and so the dipole, are those of its partly filled plane, and may be far from a real surface's. So may the line-up, where the crystals hardly bond.", "The joined cell has rearranged, moving an atom of Ho in Ho by 2.7 Å, and another search could end elsewhere."]}, "run_times": ["structure search with the learned potential PET-MAD and D3 (205 atoms): 808 s on 16 vCPUs (AMD EPYC).", "r²SCAN+rVV10 potentials and edges of a bulk crystal in our DFT code (20 atoms): 13 s on 16 vCPUs (AMD EPYC).", "HSE06 band edges of a bulk crystal in our DFT code (20 atoms): 14 s on 60 vCPUs (AMD EPYC).", "r²SCAN+rVV10 relaxation of a slab in our DFT code, 5 runs (45 to 205 atoms): 72 to 1,288 s each on 16 vCPUs (AMD EPYC).", "r²SCAN+rVV10 single point of a slab in our DFT code, 2 runs (205 atoms): 375 to 841 s each on 60 vCPUs (AMD EPYC, Intel Xeon).", "r²SCAN+rVV10 single point of a slab in our DFT code, 3 runs (45 to 160 atoms): 67 to 782 s each on 16 vCPUs (AMD EPYC).", "r²SCAN+rVV10 relaxation of a slab in our DFT code (205 atoms): 3,771 s on 16 vCPUs (AMD EPYC)."]}